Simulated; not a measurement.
{"property": "binding of a point defect to a dislocation", "host": "Ag", "host_structure": "fcc", "dislocation": "1/2⟨110⟩ edge dislocation", "burgers_vector": "1/2⟨110⟩, 2.87 Å long", "line": "⟨112⟩", "glide_plane": "{111}", "defect": "Hf in place of Ag", "series": ["Substitutes for Ag, and its vacancy, at the 1/2⟨110⟩ edge dislocation in Ag, by defect", "Hf in place of Ag at the dislocations of Ag, by dislocation", "Substitutional Hf at the 1/2⟨110⟩ edge dislocation in fcc elements, by host"], "definition": "The defect's energy in the perfect crystal less that at its best place found at the core, each over the same cell without it, so that a positive value means attraction. The defect is defined by the atoms added and removed, and may take any shape.", "cell": "A periodic cell of 744 atoms, 9.9 Å long along the line, has two straight dislocations of opposite sign. Each lies 25 Å from the nearest other, and the cell was strained to cancel its mean normal stresses across the line, which leaves shear stresses of up to 0.5 GPa. Like dislocations repeat every 45 Å on a glide plane, which makes a split or spread core narrower than a lone one. One dislocation takes the defect.", "method": "Plane-wave PAW DFT in our DFT code, at 0 K, with no vibrations or spin–orbit coupling. Every run has a cutoff of 330 eV (the middle of its fade, and below the program's default for many elements), with our DFT code's larger frozen core for Ag, and Gaussian smearing of 0.25 eV. PBEsol relaxed the structures, at its own lattice. The values in r²SCAN and RPBE are single points on those, scaled to each one's own volume. Each supercell's energy follows our DFT code's search for lower electronic states, magnetic ones included. The reference is a perfect supercell of 288 atoms with the same length along the line. Forces are under 0.02 eV/Å, with the atoms over 11 Å across the line from the defect held, on a 1×1×2 k-mesh that is shifted by a quarter step. Half-shifted meshes of 2×2×6 and 3×3×6 in the two cells, run from the same moments with no new search, change PBEsol's binding by -0.04 eV, which is added to each method's value. They also decide between places within 0.08 eV.", "search": "At the core the learned potential PET-MAD made 39 relaxations, from unlike sites and from random leaps. DFT relaxed 5 structures: the lowest of those and some sites picked for their strain or bonding. The perfect crystal was searched likewise, with 1 in DFT.", "known_errors": "This kind of calculation narrowly missed its check against measurements. r²SCAN gave 9 of 13 bindings within a factor of 1.5 (median error 18%), while H in Al, N in Fe, O in Ta and Ag in Al were 36 to 70% too weak. Differences between like cases had 13 of 16 signs right, but a median error of 53%, where 50% was allowed. That covers only the hosts Al, Fe, Ni, Cu, Ag, Ta and W. In a test with embedded-atom potentials, this cell bound a vacancy 16% more strongly in Al and 26% more strongly in Cu than a cell over twice as wide. In 5 DFT repeats, a line at least half as long again changed the binding by 0.015 eV (3%) on average. In 11 random cases, a search twice as wide and from another seed changed none by over 0.03 eV (3%). On nine bindings in Al, Cu, Mo and W, eight of them in smaller cells, r²SCAN in VASP differed by 0.012 eV (2%) on average, and by at most 0.035 eV (9%). On 27 in Al, Nb and Ta it differed by 0.029 eV (4%) on average, and most for Fe, whose moments differed too: by 0.12 eV (14%) in Ta, and by 0.23 eV in Nb, where our DFT code found no binding. In 58 tests of r²SCAN, PBEsol and RPBE on small cells, these settings gave forces within 0.5% of those at 600 eV with the default cores.", "binding_energy_eV": {"PBEsol": 0.06, "r²SCAN": 0.05, "RPBE": 0.0}, "agreement": "At least one is within 0.03 eV of zero, so the sign is unsure. They span 0.06 eV, or 164% of their mean size.", "by_place": {"about": "PBEsol's binding at each unlike place that it relaxed, on the relaxations' mesh, plus the finer meshes' change of the best place's binding. So the other rows can be 0.1 eV off.", "columns": ["x from the core's middle (Å)", "y", "the clean site's volume (% over the crystal's)", "nearest atoms", "binding (eV)"], "rows": [[-6.1, 1.5, 5.7, "13 Ag at 2.81–3.31 Å", 0.06], [-4.6, 1.5, 5.6, "13 Ag at 2.81–3.40 Å", 0.06], [18.1, -0.4, 0.0, "12 Ag at 2.87–2.89 Å", 0.0, "between the dislocations"], [-5.5, -3.2, -2.1, "12 Ag at 2.81–2.91 Å", -0.09], [-5.4, -0.8, -2.0, "11 Ag at 2.76–2.94 Å", -0.15]]}, "structures_in_PBEsol": {"about": "Of the main states. Atoms are given in Å from the guest, with z along the line, and at the core y normal to {111}. The crystal's nearest neighbours are 2.87 Å apart. A Löwdin charge depends on its basis, and suits only a comparison of the two places.", "clean_core": {"atoms_unlike_the_crystal's_by_common_neighbour_analysis_in_4.96_ang_of_line": {"hcp": 12, "other": 9}}, "at_the_core": {"ang_from_the_core's_middle": 6.3, "side": "away from the extra half-plane (stretched)", "clean_site's_Voronoi_volume_percent_over_the_crystal's": 5.7, "nearest_atoms": "13 Ag at 2.81–3.31 Å", "ang_off_its_site": 0.03, "host_atoms_that_moved_over_0.3_bonds": 0, "Lowdin_charge_e": -0.25, "moment_added_to_the_cell_muB": 0.0, "atoms": ["Hf 0.00 0.00 0.00", "Ag 0.67 -2.43 -1.25", "Ag -0.73 -2.38 1.36", "Ag -1.44 2.38 0.71", "Ag 1.58 2.29 0.75", "Ag -1.54 0.08 2.45", "Ag 1.54 -0.01 -2.45", "Ag 0.07 2.32 -1.75", "Ag -1.53 0.09 -2.54", "Ag 1.55 0.01 2.55", "Ag -3.03 0.16 -0.08", "Ag 3.07 -0.01 0.08", "Ag -2.06 -2.26 -1.07", "Ag 1.99 -2.38 1.17", "Ag 0.07 2.32 3.20", "Ag 3.09 2.26 -1.72", "Ag -2.93 2.44 -1.81"]}, "in_the_perfect_crystal": {"nearest_atoms": "12 Ag at 2.88–2.89 Å", "ang_off_its_site": 0.0, "host_atoms_that_moved_over_0.3_bonds": 0, "Lowdin_charge_e": -0.29, "moment_added_to_the_cell_muB": 0.0, "atoms": ["Hf 0.00 0.00 0.00", "Ag -1.43 0.00 2.49", "Ag 2.88 0.00 0.00", "Ag 1.44 0.00 -2.50", "Ag 1.44 0.00 2.49", "Ag 0.00 -2.35 1.66", "Ag 1.44 -2.35 -0.83", "Ag -1.44 0.00 -2.50", "Ag -2.88 0.00 0.00", "Ag -1.44 -2.35 -0.83", "Ag 0.00 2.36 -1.66", "Ag -1.44 2.35 0.84", "Ag 1.44 2.36 0.83", "Ag 0.00 -2.34 -3.31", "Ag -2.87 -2.34 1.65", "Ag 0.00 2.34 3.31", "Ag -2.87 2.34 -1.65", "Ag 2.87 -2.34 1.65", "Ag 2.87 2.34 -1.65"]}}, "run_times": ["PBEsol relaxation of the host alone in the dipole's cell, with a search for lower electronic states, in our DFT code (744 atoms): 207 s on one H200.", "a search of a defect's sites and shapes, with the learned potential PET-MAD, 2 runs (288 to 744 atoms): 90 to 118 s each on 16 vCPUs (AMD EPYC, Intel Xeon).", "PBEsol relaxation of the defect in the dipole's cell, with a search for lower electronic states, in our DFT code, 5 runs (744 atoms): 240 to 254 s each on one H100.", "PBEsol single point of the host alone in the dipole's cell, on a finer mesh, in our DFT code (744 atoms): 96 s on one H200.", "PBEsol single point of the defect in the dipole's cell, on a finer mesh, in our DFT code, 2 runs (744 atoms): 246 to 260 s each on one H100.", "r²SCAN single point of the defect in the dipole's cell, with a search for lower electronic states, in our DFT code (744 atoms): 368 s on one H100.", "r²SCAN single point of the host alone in the dipole's cell, with a search for lower electronic states, in our DFT code (744 atoms): 300 s on one H100.", "RPBE single point of the defect in the dipole's cell, with a search for lower electronic states, in our DFT code (744 atoms): 256 s on one H100.", "RPBE single point of the host alone in the dipole's cell, with a search for lower electronic states, in our DFT code (744 atoms): 197 s on one H200.", "PBEsol relaxation of the host alone in the perfect supercell, with a search for lower electronic states, in our DFT code (288 atoms): 394 s on 32 vCPUs (AMD EPYC).", "PBEsol relaxation of the defect in the perfect supercell, with a search for lower electronic states, in our DFT code (288 atoms): 34 s on one H100.", "PBEsol single point of the host alone in the perfect supercell, on a finer mesh, in our DFT code (288 atoms): 27 s on one H200.", "PBEsol single point of the defect in the perfect supercell, on a finer mesh, in our DFT code (288 atoms): 30 s on one H100.", "r²SCAN single point of the defect in the perfect supercell, with a search for lower electronic states, in our DFT code (288 atoms): 49 s on one H100.", "r²SCAN single point of the host alone in the perfect supercell, with a search for lower electronic states, in our DFT code (288 atoms): 821 s on 32 vCPUs (AMD EPYC).", "RPBE single point of the defect in the perfect supercell, with a search for lower electronic states, in our DFT code (288 atoms): 33 s on one H100.", "RPBE single point of the host alone in the perfect supercell, with a search for lower electronic states, in our DFT code (288 atoms): 510 s on 32 vCPUs (AMD EPYC)."]}